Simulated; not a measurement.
{"formula": "CsRaNbS4", "space_group": "P2_1/m", "property": "Bader charges", "method": {"name": "r²SCAN+rVV10, with Bader's analysis of the density", "program": "our DFT code", "known_error": "In our tests on over 100 crystals, our DFT code's and VASP's mean charges of an element differed by 0.01 e in the median, and by about 0.3 e at most, in perchlorates, where our DFT code's match a calculation with all the electrons."}, "notes": ["Sites are numbered by element in the order of the structure's list, and are given only where an element's atoms differ by 0.05 e or more.", "A Bader charge is not an oxidation state: in a salt it's usually smaller, and in an alloy it also counts how the atoms share the space.", "Our own script averages the atoms' charges, and gives any maximum of the density on a bond between two like atoms of a non-metal or metalloid to those atoms.", "The values leave out spin–orbit coupling.", "The remaining notes are on the crystal's structure and ground state.", "Nearly all the compounds of Ra from which the hull is built are copies of like elements' compounds, so a missing competing phase is likelier than usual.", "The gap in r²SCAN+rVV10 is typically 20 to 30% too narrow, by our tests."], "structure": {"cell": {"a": 6.899, "b": 7.079, "c": 9.893, "beta": 110.14}, "sites": [["Cs", "2e", 0.1534, 0.25, 0.4097], ["Ra", "2e", 0.284, 0.25, 0.9722], ["Nb", "2e", 0.6722, 0.25, 0.7872], ["S", "2e", 0.8426, 0.25, 0.0324], ["S", "2e", 0.9006, 0.25, 0.6688], ["S", "4f", 0.5369, 0.0061, 0.2637]], "relaxed_in": "r²SCAN+rVV10", "starting_structure": "a guess, made by putting other elements into another crystal's structure, with its cell estimated from like compounds, by learned potentials and a fit to DFT's volumes"}, "values": {"mean_charges_e": {"Cs": 0.84, "Ra": 1.54, "Nb": 1.89, "S": -1.07}, "charges_of_unlike_sites_e": {"S1": -1.14, "S2": -1.06, "S3": -1.04}, "mean_basin_volumes_Å3": {"Cs": 39.0, "Ra": 30.9, "Nb": 14.1, "S": 35.7}}, "ground_state": {"method": "r²SCAN+rVV10", "program": "our DFT code", "energy_above_hull_meV_per_atom": 0, "magnetic_order": "none"}, "run_times": {"this_property": ["Our DFT code, r²SCAN+rVV10 single point with Bader charges (14 atoms, 90 k-points): 22 s on 16 vCPUs (Intel Xeon)."]}}